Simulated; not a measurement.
{"formula": "Gd3Lu13O24", "space_group": "C2", "property": "orbital make-up of the electronic states", "method": {"name": "r²SCAN, with Löwdin's projections of the states", "program": "our DFT code", "known_error": "In our tests on 61 crystals, our DFT code and VASP agreed within 0.05 eV on a centre and 1 point on a share nine times in ten, but another choice of orbitals often changes a share by 10 to 60% of itself, and typically moves a centre by 0.1 eV, or by 0.3 for an early metal's d and 0.7 for a metal's p."}, "notes": ["Our DFT code projects the states on free atoms' orbitals, made orthogonal by Löwdin's method, and our own script averages over energy, so counts and shares are approximate.", "A shell's centre is the mean energy of the middle 80% of its filled states, over all its element's atoms, and its marks are the means around their 10% and 90% points. Its count includes its share of the bonds, so a formally empty shell has one too.", "What a shell has below the lowest energy that is counted, as in the 2s bands of N, O and F, is left out, so its count can be short.", "r²SCAN puts Gd's filled 4f states about 3 eV too high, and its empty ones too low.", "Energies are from the valence-band top, and states are counted down to −12 eV. A shell may have gaps between its marks, so its centre is a mean and needn't be a level. Weight in a distant band can pull a mark far out, and the centre too.", "The shares of the highest filled and the lowest empty state are means over any states that are degenerate with them. Those within 0.3 eV can differ, since a flatter band nearby can outweigh that state.", "The d shells of Gd and Lu are wide enough to take in part of the neighbours' states, so their weight in the filled states can be too high.", "r²SCAN puts Lu's filled 4f levels too high, so their centre is too shallow, and their share of the highest filled states can be too high.", "These states are calculated without spin–orbit coupling, which would split Gd 4f and Lu 4f.", "The remaining notes are on the crystal's structure and ground state.", "The gap in r²SCAN is typically 20 to 30% too narrow, by our tests.", "r²SCAN can choose the wrong magnetic order, or give one to a crystal that really has none."], "caution": "Some of these results are doubtful; see the notes after them.", "values": {"filled_shells": {"Gd 5d": {"electrons_per_atom": 1.2, "centre_eV": -2.54, "lower_mark_eV": -3.6, "upper_mark_eV": -1.0}, "Gd 4f": {"electrons_per_atom": 7.1, "centre_eV": -2.0, "lower_mark_eV": -2.6, "upper_mark_eV": -1.3}, "Lu 5d": {"electrons_per_atom": 1.2, "centre_eV": -2.55, "lower_mark_eV": -3.6, "upper_mark_eV": -1.1}, "Lu 4f": {"electrons_per_atom": 14.0, "centre_eV": -1.67, "lower_mark_eV": -2.2, "upper_mark_eV": -1.1}, "O 2p": {"electrons_per_atom": 4.9, "centre_eV": -2.02, "lower_mark_eV": -3.4, "upper_mark_eV": -0.5}}, "shares_within_0.3_eV_of_the_valence_band_top_percent": {"O 2p": 72, "Lu 4f": 21, "Gd 4f": 3, "Lu 5d": 2, "the rest": 2}, "shares_within_0.3_eV_of_the_conduction_band_bottom_percent": {"Lu 5d": 16, "Gd 4f": 8, "O 2p": 7, "Gd 5d": 5, "the rest": 64}, "shares_of_the_highest_filled_state_percent": {"O 2p": 74, "Lu 4f": 20, "Gd 4f": 3, "Lu 5d": 1, "the rest": 2}, "shares_of_the_lowest_empty_state_percent": {"Lu 5d": 14, "Gd 4f": 5, "O 2p": 5, "Gd 5d": 4, "the rest": 71}, "other_spins_edge_below_the_valence_band_top_eV": 0.04, "other_spins_edge_above_the_conduction_band_bottom_eV": 0.0, "top_and_bottom_have_opposite_spins": false}, "structure": {"cell": {"a": 14.74, "b": 10.445, "c": 10.434, "beta": 134.88}, "sites": [["Gd", "2a", 0, 0, 0], ["Gd", "4c", 0.2174, 0.5307, 0.968], ["Lu", "2a", 0, 0.4956, 0], ["Lu", "2b", 0, 0.0642, 0.5], ["Lu", "2b", 0, 0.5657, 0.5], ["Lu", "4c", 0.003, 0.7795, 0.2525], ["Lu", "4c", 0.0039, 0.283, 0.2568], ["Lu", "4c", 0.2179, 0.0317, 0.4691], ["Lu", "4c", 0.2494, 0.28, 0.7814], ["Lu", "4c", 0.2488, 0.7824, 0.7141], ["O", "4c", 0.0965, 0.4103, 0.7015], ["O", "4c", 0.0963, 0.6514, 0.991], ["O", "4c", 0.0973, 0.9114, 0.4882], ["O", "4c", 0.1015, 0.1547, 0.2144], ["O", "4c", 0.1258, 0.1429, 0.7763], ["O", "4c", 0.1287, 0.9148, 0.9754], ["O", "4c", 0.13, 0.6391, 0.4775], ["O", "4c", 0.1305, 0.4244, 0.2828], ["O", "4c", 0.1367, 0.3726, 0.0188], ["O", "4c", 0.1375, 0.6877, 0.755], ["O", "4c", 0.1425, 0.182, 0.5237], ["O", "4c", 0.1466, 0.8782, 0.2696]], "relaxed_in": "r²SCAN", "starting_structure": "a guess, made by putting other elements into another crystal's structure, and relaxing or resizing it with learned potentials"}, "ground_state": {"method": "r²SCAN", "program": "our DFT code", "energy_above_hull_meV_per_atom": 6, "magnetic_order": "ferrimagnetic", "kind_of_order_is_decided_in_this_method": false}, "notes_on_the_results": {"notes": ["The rest of the states lies in shells that aren't named, such as most elements' outer s, or in no orbital, as between the atoms. At the conduction-band bottom it is so large that the named shells are a poor description. Most metals' empty p shells aren't projected on, so their neighbours' counts and shares take in part of that weight.", "The remaining notes are on the crystal's structure and ground state.", "The magnetic order is undecided, since the lowest states are too close to rank with confidence."]}, "run_times": {"this_property": ["Our DFT code, r²SCAN single point with density of states (40 atoms, 4×4×4 k-mesh, 8×8×8 k-mesh for the density of states, spin-polarised): 22 min on 16 vCPUs (AMD EPYC)."]}}